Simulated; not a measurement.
{"series": "Wet etching of Si(SiH₃)₂(OH)–SiH₃ by H₂O₂, as an oxidant", "what_changes": "the number of explicit waters", "about": "These values are gathered from the members' own records, and the series may have further members that aren't given here. A pair of members is compared in the methods that have both. The methods disagree on it if two put it in opposite orders, each by more than any stated margin, and it's otherwise too close to tell if one is within that margin. Signs are counted likewise. A percentage is null where the mean size is within the margin. Agreement between methods doesn't show that they're right.", "quantities": [{"quantity": "the free-energy barrier at 25 °C, in kJ/mol, as the largest rise from the separate reactants, their complex or an intermediate", "methods_and_checks": ["Each cluster is a free molecule, whose name gives the bond that breaks after a dash, or as atoms 1 and 2 of its SMILES, and one step's rate isn't a film's etch rate. The functionals' values are def2-TZVPD single points by PySCF 2.15.1, in SMD water unless another continuum is named, on B3LYP-D4's structures, which a learned potential proposed, and with B3LYP-D4's vibrations. Any CCSD(T) is Psi4 1.11's DLPNO, with MP2's correction to the basis limit and ωB97M-V's solvation. The separate reactants are the cluster alone, and the etchant with its waters, each at 1 mol/L but for water, which is pure. Every method's barrier is along the path whose top is the lowest found by ωB97M-V, though it may start from a minimum beside that path, and every method's highest free energy is on that same path, which needn't be the lowest by the other methods. These calculations missed their check against measurements. ωB97M-V's barriers are 13 kJ/mol (17%) off on average for molecules in water, and order 49 of 53 clearly different pairs rightly, but its differences are about as far off as the measured ones are large. Against films' etch rates it's 27 kJ/mol (30%) off for Si, Ge and their compounds, and 44 (54%) too low for metals' oxides. It orders only 24 of 35 clear pairs of films rightly, and wrongly makes nitride faster than silica in dilute HF, and Ge slower than Si in H₂O₂.", "In our oxidations by peroxides, ωB97M-V is on average 14 kJ/mol (about 12% of the barrier) above CCSD(T) at 100 highest saddles whose O–O is over 1.7 Å, by up to 49, but on average level with it at 292 shorter ones. So a barrier with a long O–O is probably too high, and its choice between two mechanisms with unlike O–O lengths is unreliable.", "The products' complex is the lowest oxidised form that was found, which may lie further steps beyond the last saddle."], "members": [{"member": "no further water molecules", "note": "Oxidation in one step. Its record lists a doubt.", "ωB97M-V": 150.8, "PBE0-D3(BJ)": 127.1, "r²SCAN-D4": 82.2, "LC-ωPBE-D3(BJ)": 180.7, "CCSD(T)": 125.9, "ωB97M-V in C-PCM": 150.6}, {"member": "1 further water molecule", "note": "Oxidation in several steps.", "ωB97M-V": 123.0, "PBE0-D3(BJ)": 116.1, "LC-ωPBE-D3(BJ)": 142.6, "CCSD(T)": 127.3, "ωB97M-V in C-PCM": 126.2}, {"member": "2 further water molecules", "note": "Oxidation in several steps.", "ωB97M-V": 115.5, "PBE0-D3(BJ)": 102.3, "r²SCAN-D4": 79.6, "LC-ωPBE-D3(BJ)": 135.7, "CCSD(T)": 121.9, "ωB97M-V in C-PCM": 120.2}, {"member": "3 further water molecules", "note": "Oxidation in several steps.", "ωB97M-V": 103.2, "PBE0-D3(BJ)": 89.8, "r²SCAN-D4": 67.1, "LC-ωPBE-D3(BJ)": 119.0, "CCSD(T)": 109.2, "ωB97M-V in C-PCM": 110.0}, {"member": "4 further water molecules", "note": "Oxidation in several steps.", "ωB97M-V": 92.0, "PBE0-D3(BJ)": 80.7, "r²SCAN-D4": 63.2, "LC-ωPBE-D3(BJ)": 106.0, "ωB97M-V in C-PCM": 96.7}, {"member": "6 further water molecules", "note": "Oxidation in several steps.", "ωB97M-V": 87.7, "PBE0-D3(BJ)": 82.6, "r²SCAN-D4": 68.4, "LC-ωPBE-D3(BJ)": 105.5, "ωB97M-V in C-PCM": 94.7}]}, {"quantity": "the path's highest free energy above the separate reactants at 25 °C, in kJ/mol", "methods_and_checks": ["Each cluster is a free molecule, whose name gives the bond that breaks after a dash, or as atoms 1 and 2 of its SMILES, and one step's rate isn't a film's etch rate. The functionals' values are def2-TZVPD single points by PySCF 2.15.1, in SMD water unless another continuum is named, on B3LYP-D4's structures, which a learned potential proposed, and with B3LYP-D4's vibrations. Any CCSD(T) is Psi4 1.11's DLPNO, with MP2's correction to the basis limit and ωB97M-V's solvation. The separate reactants are the cluster alone, and the etchant with its waters, each at 1 mol/L but for water, which is pure. Every method's barrier is along the path whose top is the lowest found by ωB97M-V, though it may start from a minimum beside that path, and every method's highest free energy is on that same path, which needn't be the lowest by the other methods. These calculations missed their check against measurements. ωB97M-V's barriers are 13 kJ/mol (17%) off on average for molecules in water, and order 49 of 53 clearly different pairs rightly, but its differences are about as far off as the measured ones are large. Against films' etch rates it's 27 kJ/mol (30%) off for Si, Ge and their compounds, and 44 (54%) too low for metals' oxides. It orders only 24 of 35 clear pairs of films rightly, and wrongly makes nitride faster than silica in dilute HF, and Ge slower than Si in H₂O₂.", "In our oxidations by peroxides, ωB97M-V is on average 14 kJ/mol (about 12% of the barrier) above CCSD(T) at 100 highest saddles whose O–O is over 1.7 Å, by up to 49, but on average level with it at 292 shorter ones. So a barrier with a long O–O is probably too high, and its choice between two mechanisms with unlike O–O lengths is unreliable.", "The products' complex is the lowest oxidised form that was found, which may lie further steps beyond the last saddle."], "members": [{"member": "no further water molecules", "ωB97M-V": 150.8, "PBE0-D3(BJ)": 127.1, "r²SCAN-D4": 82.2, "LC-ωPBE-D3(BJ)": 180.7, "CCSD(T)": 125.9, "ωB97M-V in C-PCM": 150.6}, {"member": "1 further water molecule", "ωB97M-V": 123.0, "PBE0-D3(BJ)": 116.1, "LC-ωPBE-D3(BJ)": 142.6, "CCSD(T)": 127.3, "ωB97M-V in C-PCM": 126.2}, {"member": "2 further water molecules", "ωB97M-V": 115.5, "PBE0-D3(BJ)": 102.3, "r²SCAN-D4": 79.6, "LC-ωPBE-D3(BJ)": 135.7, "CCSD(T)": 121.9, "ωB97M-V in C-PCM": 120.2}, {"member": "3 further water molecules", "ωB97M-V": 103.2, "PBE0-D3(BJ)": 89.8, "r²SCAN-D4": 67.1, "LC-ωPBE-D3(BJ)": 119.0, "CCSD(T)": 109.2, "ωB97M-V in C-PCM": 110.0}, {"member": "4 further water molecules", "ωB97M-V": 92.0, "PBE0-D3(BJ)": 80.7, "r²SCAN-D4": 63.2, "LC-ωPBE-D3(BJ)": 106.0, "ωB97M-V in C-PCM": 96.7}, {"member": "6 further water molecules", "ωB97M-V": 87.7, "PBE0-D3(BJ)": 82.6, "r²SCAN-D4": 68.4, "LC-ωPBE-D3(BJ)": 105.5, "ωB97M-V in C-PCM": 94.7}]}]}